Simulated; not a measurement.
{"formula": "AgZnIn", "space_group": "P3m1", "property": "plasma frequency and Fermi velocity", "method": {"name": "r²SCAN", "program": "The DFT code and BoltzTraP2 26.3.1", "known_error": "In our tests on 28 metals, its plasma frequencies missed the measured ones by 13% in the median and were mostly too high, most of all in the magnets Fe and FeSn, at 1.7 and 2.6 times the measured."}, "notes": ["BoltzTraP2 interpolated the bands from 1100 irreducible k-points. The sums over the Fermi surface are at 300 K, without spin–orbit coupling. The plasma frequency is Drude's, unscreened. All electrons are taken to have one mean free path λ, which isn't calculated. Correlations that make electrons heavier are left out."], "structure": {"cell": {"a": 3.131, "c": 6.725}, "sites": [["Ag", "1a", 0, 0, 0], ["Zn", "1b", "1/3", "2/3", 0.2996], ["In", "1c", "2/3", "1/3", 0.6448]], "relaxed_in": "r²SCAN", "starting_structure": "a guess, made by putting other elements into a known structure and scaling its cell"}, "values": {"plasma_frequency_eV": 9.04, "rms_fermi_velocity_1e5_m_per_s": 13.5, "resistivity_times_mean_free_path_1e-16_ohm_m2": 8.39, "lowest_plasma_frequency_eV": 7.95, "highest_plasma_frequency_eV": 9.54, "resistivity_times_mean_free_path_along_best_axis_1e-16_ohm_m2": 7.59, "resistivity_times_mean_free_path_along_worst_axis_1e-16_ohm_m2": 10.6}, "ground_state": {"method": "r²SCAN", "program": "dft", "energy_above_hull_meV_per_atom": 127, "magnetic_order": "none"}, "notes_on_the_results": {"notes": ["The plasma frequency is 9.54 eV in the ab plane and 7.95 along c, with a root mean square of 9.04. On their own k-mesh, these sums have 0.33 states per eV and atom at the Fermi level.", "The resistivity times λ is 7.59 × 10⁻¹⁶ Ω m² in the ab plane and 10.6 along c, with a harmonic mean of 8.39."]}, "run_times": {"this_property": ["r²SCAN single point with band energies, 5 runs (3 atoms, 882 k-points): from 16 s (bands at 165 k-points) to 40 s (bands at 1,100 k-points) on 4 vCPUs (Intel Xeon), summing to 2.0 min.", "BoltzTraP2, band interpolation and Boltzmann transport, 3 runs (3 atoms, 3 bands): from 9 s (165 irreducible k-points) to 12 s (1,100 irreducible k-points) on 4 vCPUs (AMD EPYC), summing to 30 s.", "Together these used 9.9 vCPU-minutes."]}}